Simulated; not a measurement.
{"material": "R-3m B₆P(10-11) on Fm-3m NiO(100)", "family": "junctions of semiconductors and insulators", "design": {"substrate": "NiO", "film": "B6P", "fit": 1}, "method": "One abrupt interface between two stoichiometric slabs in vacuum, at 0 K, with the film strained to the substrate. Indices are on the axes of each space group's standard setting. Each crystal was relaxed beforehand in r²SCAN+rVV10 in VASP. The learned potential PET-MAD ranked its faces and endings, and with D3 chose the arrangement, and but for magnetic metals and some other magnets set the film's thinning and inner displacements and each slab's far face, which DFT holds as they are. r²SCAN+rVV10 in our DFT code (PAW, 480 eV, dipole correction) relaxed up to 6 Å on each side of the interface, and the same atoms of each slab alone, for up to three pairs of endings. The values are those of the pair with the highest work of separation less the cost of its two cuts, which is the potential's less what the bare slabs gain in DFT. Band edges are those of the unstrained bulk crystals in HSE06, plus any spin–orbit shift from r²SCAN in VASP, lined up by the atoms' potentials in each slab's middle, and followed to the interface along any field there.", "check_against_measurements": {"summary": "The valence offsets were compared with published measurements on 103 pairs, whatever face was measured, and the conduction offsets on 40, many of them derived from measured gaps. They were 0.91 and 0.93 eV off (root mean square). Half of the valence offsets were within 0.38 eV, but 19 missed by over 1 eV, and the worst by 3.9 eV. Sorted afterwards, those with a face that is said to be made neutral by a partly filled plane, or with a warning of a field, did no better than predicting no change, and those with a gap of over 6 eV were about 1.2 eV off. The work and the dipole are unchecked. About a fifth of the library was added after this comparison: most of its magnets, ordered alloys and semimetals, every crystal of over 24 atoms, and those with Pr, Nd or a noble gas.", "properties": {"valence offset": {"bar": "missed, with a mean error in a change of 0.92 eV, against a bar of 0.35 and 1.76 for predicting no change", "least_change_taken_as_resolved": "0.95 eV"}, "conduction offset": {"bar": "missed, with a mean error in a change of 0.70 eV, against a bar of 0.35 and 1.42 for predicting no change", "least_change_taken_as_resolved": "0.95 eV"}}}, "known_limit": "Our DFT code often warns that a k-mesh, which is shifted off Γ, lacks the crystal's symmetry. For 107 bulk crystals with that warning, the HSE06 gaps were within 0.1 eV of VASP's. Its effect on the slabs is untested.", "warnings": ["HSE06 can miss a magnet's gap by over 1 eV. It makes those of iron(III)'s and chromium(III)'s oxides too wide, and those of manganese(II)'s compounds too narrow.", "Nothing tests how far the two crystals would react in time, or whether this interface could be grown. Other faces, endings or oxygen contents can give very different values."], "caution": "Some of these results are doubtful; see the notes after them.", "substrate": {"formula": "NiO", "space_group": "Fm-3m", "lattice_lengths_A": [4.149, 4.149, 4.149], "face": "(100)", "cells_in_the_ending": 1, "outer_planes_before_relaxing": "Ni₂O₂, Ni₂O₂ at 2.1 Å", "on_the_relaxed_bare_face": "each element's outermost atom lies at a depth of 0.0 Å for O and 0.0 Å for Ni", "space_group_note": "The group is that without the spins. The cell was relaxed in a magnetic order of lower symmetry.", "hse06_gap_eV": 4.63, "r2scan_rvv10_gap_without_spin_orbit_coupling_eV": 2.4, "spin_orbit_coupling_included": false, "bare_ionisation_energy_eV": 6.06, "bare_electron_affinity_eV": 1.44}, "film": {"formula": "B6P", "space_group": "R-3m", "lattice_lengths_A": [5.972, 5.972, 11.814], "face": "(10-11)", "cells_in_the_ending": 1, "outer_planes_before_relaxing": "P, B₂ at 0.5 Å, B₂ at 1.0 Å, B₄ at 1.9 Å", "on_the_relaxed_bare_face": "each element's outermost atom lies at a depth of 0.0 Å for P and 0.7 Å for B", "note": "The lattice lengths are the unstrained crystal's, and the bare levels the strained film's.", "hse06_gap_eV": 3.2, "r2scan_rvv10_gap_without_spin_orbit_coupling_eV": 2.64, "spin_orbit_coupling_included": false, "bare_ionisation_energy_eV": 7.19, "bare_electron_affinity_eV": 3.98}, "fit": "2 cells of B₆P(10-11) on 3 of NiO(100), with [1-210] along [01-1], in 51.6 Å² and 220 atoms; the film is strained by +2.5% and −1.8% in the plane and +0.1% along its normal", "values": {"valence_offset_eV": -0.21, "conduction_offset_eV": -1.63, "work_of_separation_J_per_m2": 1.38, "shortest_distance_across_A": 2.17, "interface_dipole_eV": 0.91, "alignment": "staggered (type II), with the lower conduction edge in B₆P and the higher valence edge in NiO"}, "standard_errors": {}, "definitions": {"valence_offset_eV": "The film's valence edge less the substrate's.", "conduction_offset_eV": "The film's conduction edge less the substrate's.", "work_of_separation_J_per_m2": "The energy to part the interface into two relaxed slabs, with the film still strained.", "shortest_distance_across_A": "The shortest distance between an atom of the substrate and one of the film.", "interface_dipole_eV": "How far joining raises the film's levels against the substrate's, from where a common vacuum level puts them."}, "search": ["the learned potential PET-MAD, with D3's dispersion, relaxed 32 placings, and has a work of separation of 0.77 J/m² for this one", "NiO ends, before relaxing and in one cell of its face, in Ni₂O₂, Ni₂O₂ at 2.1 Å", "B₆P ends, before relaxing and in one cell of its face, in P, B₂ at 0.5 Å, B₂ at 1.0 Å, B₄ at 1.9 Å", "the potential has no spin, and was given Mg in place of Ni"], "other_endings": [], "bonding": "shortest distance across 2.17 Å (P–Ni, the film's atom first); contacts within 1.17 times their covalent radii and 0.7 Å of both atoms' shortest: P–Ni 3.9 per nm² at 2.17–2.18 Å", "magnetism": ["bulk NiO is antiferromagnetic, with 1.6 µB on Ni, which came lowest from 3 collinear starts in VASP's r²SCAN before it was relaxed, by 170 meV for each magnetic atom; longer and non-collinear orders weren't tried, and the real crystal's may differ", "in our DFT code's spheres, which differ from VASP's, its magnetic atoms nearest the interface have 1.0 to 1.5 µB on Ni, against 1.6 µB on Ni at the bare face; inside the slab they have 1.6 µB on Ni", "NiO's cells are counted as magnetic ones, and its slab's moments needn't cancel", "with spins started as in the bulk, the joined cell has 0.0 µB, and its parts 0.0"], "moments_of_the_structures_atoms_bohr_magnetons": [1.56, 0.06, -1.56, -0.06, 1.58, -0.03, -1.58, 0.03, 1.56, -0.0, -1.57, 0.0, 1.57, -0.0, -1.57, 0.0, 1.57, -0.0, -1.57, 0.0, 1.57, 0.0, -1.57, -0.0, 1.57, -0.01, -1.56, 0.01, 1.55, 0.03, -1.55, 0.01, 1.53, -0.06, -0.99, 0.03, 1.56, 0.06, -1.56, -0.06, 1.58, -0.03, -1.58, 0.03, 1.56, -0.0, -1.57, 0.0, 1.57, -0.0, -1.57, 0.0, 1.57, -0.0, -1.57, 0.0, 1.57, 0.0, -1.57, -0.0, 1.56, -0.01, -1.56, 0.0, 1.54, 0.02, -1.56, -0.04, 1.51, -0.04, -1.51, 0.04, 1.56, 0.06, -1.56, -0.06, 1.58, -0.03, -1.58, 0.03, 1.56, -0.0, -1.56, 0.0, 1.57, -0.0, -1.57, 0.0, 1.57, -0.0, -1.57, 0.0, 1.57, 0.0, -1.57, -0.0, 1.56, -0.01, -1.57, 0.01, 1.55, -0.01, -1.55, -0.04, 1.32, -0.05, -1.53, 0.05, -0.23, 0.13, 0.13, -0.01, -0.01, -0.0, -0.0, -0.0, -0.0, 0.02, 0.02, 0.0, 0.0, -0.01, -0.0, -0.0, -0.0, 0.0, 0.0, 0.0, 0.0, -0.0, -0.0, 0.0, 0.0, -0.0, 0.0, 0.0, -0.0, -0.0, 0.0, -0.0, -0.0, -0.0, -0.0, -0.0, -0.0, -0.0, -0.0, 0.0, 0.0, -0.0, -0.0, 0.0, -0.0, 0.0, 0.0, -0.01, -0.01, -0.0, -0.0, -0.0, -0.0, 0.1, 0.0, 0.04, 0.23, -0.13, -0.13, 0.01, 0.01, 0.0, 0.0, 0.0, 0.0, -0.02, -0.02, -0.0, -0.0, 0.01, 0.0, 0.0, 0.0, -0.0, -0.0, -0.0, -0.0, 0.0, 0.0, -0.0, -0.0, 0.0, -0.0, -0.0, 0.0, 0.0, -0.0, -0.0, -0.0, 0.0, 0.0, -0.0, -0.0, -0.0, -0.0, 0.0, -0.0, -0.0, 0.0, 0.0, -0.0, -0.0, -0.0, -0.0, -0.0, 0.01, 0.01, 0.0, 0.0, 0.01, -0.21, -0.0], "structure": {"cell_A": [[0.0, 5.862, 0.0], [-8.809, 0.0, 0.0], [0.0, 0.0, 51.2]], "symbols": "Ni O Ni O Ni O Ni O Ni O Ni O Ni O Ni O Ni O Ni O Ni O Ni O Ni O Ni O Ni O Ni O Ni O Ni O Ni O Ni O Ni O Ni O Ni O Ni O Ni O Ni O Ni O Ni O Ni O Ni O Ni O Ni O Ni O Ni O Ni O Ni O Ni O Ni O Ni O Ni O Ni O Ni O Ni O Ni O Ni O Ni O Ni O Ni O Ni O Ni O Ni O Ni O Ni O Ni O P B B B B B B B B B B B B P P B B B B B B B B B B B B P P B B B B B B B B B B B B P P B B B B B B B B B B B B P P B B B B B B B B B B B B P P B B B B B B B B B B B B P P B B B B B B B B B B B B P P B B B B B B B B B B B B P", "substrate_atoms": 108, "positions_from_the_learned_potential_A": [[-5.88, 5.84, 6.7], [-4.41, 1.44, 6.69], [-5.88, 2.91, 6.71], [-4.41, 4.37, 6.69], [-4.41, 1.44, 8.8], [-5.88, 2.91, 8.82], [-4.41, 4.37, 8.8], [-5.87, 5.84, 8.82], [-5.87, 2.91, 10.9], [-4.41, 4.37, 10.92], [-5.87, 5.84, 10.9], [-4.41, 1.44, 10.92], [-4.4, 4.37, 13.01], [-5.87, 5.84, 13.01], [-4.4, 1.44, 13.01], [-5.87, 2.91, 13.01], [-5.87, 5.84, 15.09], [-4.4, 1.45, 15.09], [-5.87, 2.91, 15.09], [-4.4, 4.38, 15.09], [-4.4, 1.45, 17.16], [-5.87, 2.92, 17.16], [-4.4, 4.38, 17.16], [-5.87, 5.85, 17.16], [-5.87, 2.92, 19.29], [-4.4, 4.38, 19.24], [-5.87, 5.85, 19.29], [-4.4, 1.45, 19.24], [-4.41, 4.38, 21.41], [-5.86, 5.85, 21.34], [-4.41, 1.46, 21.41], [-5.86, 2.92, 21.34], [-5.88, 5.85, 23.48], [-4.39, 1.44, 23.47], [-5.87, 2.92, 23.61], [-4.39, 4.4, 23.47], [-2.94, 5.84, 6.7], [-1.47, 1.44, 6.69], [-2.94, 2.91, 6.71], [-1.47, 4.37, 6.69], [-1.47, 1.44, 8.8], [-2.94, 2.91, 8.82], [-1.47, 4.37, 8.8], [-2.94, 5.84, 8.82], [-2.94, 2.91, 10.9], [-1.47, 4.37, 10.92], [-2.94, 5.84, 10.9], [-1.47, 1.44, 10.92], [-1.47, 4.37, 13.01], [-2.94, 5.84, 13.01], [-1.47, 1.44, 13.01], [-2.94, 2.91, 13.01], [-2.94, 5.84, 15.09], [-1.47, 1.45, 15.09], [-2.94, 2.91, 15.09], [-1.47, 4.38, 15.09], [-1.47, 1.45, 17.16], [-2.94, 2.92, 17.16], [-1.47, 4.38, 17.16], [-2.94, 5.85, 17.16], [-2.93, 2.92, 19.29], [-1.47, 4.38, 19.24], [-2.93, 5.85, 19.29], [-1.47, 1.45, 19.24], [-1.46, 4.39, 21.41], [-2.93, 5.85, 21.35], [-1.46, 1.45, 21.41], [-2.93, 2.92, 21.35], [-2.93, 5.85, 23.49], [-1.48, 1.46, 23.48], [-2.94, 2.92, 23.5], [-1.48, 4.37, 23.48], [-0.0, 5.84, 6.7], [-7.34, 1.44, 6.69], [-0.0, 2.91, 6.71], [-7.34, 4.37, 6.69], [-7.34, 1.44, 8.8], [-0.0, 2.91, 8.82], [-7.34, 4.37, 8.8], [-0.0, 5.84, 8.82], [-0.0, 2.91, 10.9], [-7.34, 4.37, 10.92], [-0.0, 5.84, 10.9], [-7.34, 1.44, 10.92], [-7.34, 4.37, 13.01], [-8.81, 5.84, 13.01], [-7.34, 1.44, 13.01], [-8.81, 2.91, 13.01], [-8.81, 5.84, 15.09], [-7.34, 1.45, 15.09], [-8.81, 2.91, 15.09], [-7.34, 4.38, 15.09], [-7.34, 1.45, 17.16], [-8.81, 2.92, 17.16], [-7.34, 4.38, 17.16], [-8.81, 5.85, 17.16], [-0.0, 2.92, 19.29], [-7.34, 4.38, 19.24], [-8.81, 5.85, 19.29], [-7.34, 1.45, 19.24], [-7.34, 4.38, 21.41], [-0.0, 5.85, 21.34], [-7.34, 1.45, 21.41], [-0.0, 2.92, 21.34], [-8.8, 5.85, 23.62], [-7.34, 1.45, 23.43], [-8.79, 2.92, 23.49], [-7.34, 4.38, 23.43], [-3.13, 2.9, 44.51], [-8.36, 2.91, 43.68], [-6.71, 2.91, 43.64], [-7.53, 4.38, 43.28], [-7.53, 1.44, 43.28], [-0.25, 1.93, 42.41], [-0.25, 3.88, 42.41], [-6.03, 3.84, 42.34], [-6.03, 1.97, 42.34], [-7.54, 1.52, 41.51], [-7.54, 4.3, 41.51], [-8.49, 2.91, 41.04], [-6.69, 2.91, 40.86], [-3.03, 2.91, 40.42], [-0.93, 2.91, 39.59], [-6.1, 2.91, 39.19], [-4.29, 2.91, 38.98], [-0.84, 1.35, 38.51], [-0.83, 4.46, 38.51], [-6.76, 1.97, 37.7], [-6.76, 3.84, 37.7], [-8.15, 0.91, 37.58], [-8.14, 4.91, 37.58], [-0.85, 4.46, 36.77], [-0.86, 1.36, 36.77], [-6.22, 2.91, 36.3], [-4.41, 2.91, 36.09], [-0.76, 2.91, 35.7], [-7.46, 2.91, 34.84], [-3.82, 2.91, 34.45], [-2.01, 2.91, 34.24], [-7.37, 1.35, 33.77], [-7.36, 4.46, 33.77], [-0.07, 4.9, 32.96], [-0.08, 0.91, 32.96], [-1.46, 3.84, 32.84], [-1.46, 1.97, 32.84], [-7.38, 4.46, 32.03], [-7.39, 1.36, 32.03], [-3.94, 2.91, 31.56], [-2.13, 2.91, 31.35], [-7.3, 2.91, 31.0], [-5.17, 2.91, 30.11], [-1.61, 2.91, 29.63], [-8.65, 2.91, 29.65], [-0.71, 4.3, 29.03], [-0.71, 1.51, 29.03], [-2.1, 1.96, 27.93], [-2.1, 3.85, 27.93], [-7.93, 3.86, 28.43], [-7.93, 1.95, 28.43], [-0.35, 1.46, 27.26], [-0.35, 4.35, 27.26], [-1.12, 2.91, 26.79], [-8.11, 2.91, 26.96], [-6.15, 2.91, 26.24], [-7.54, 5.84, 44.51], [-3.95, 5.84, 43.68], [-2.31, 5.84, 43.64], [-3.13, 1.45, 43.28], [-3.13, 4.37, 43.28], [-4.66, 4.86, 42.41], [-4.66, 0.95, 42.41], [-1.63, 0.91, 42.34], [-1.62, 4.9, 42.34], [-3.14, 4.45, 41.51], [-3.14, 1.37, 41.51], [-4.08, 5.84, 41.04], [-2.29, 5.84, 40.86], [-7.44, 5.84, 40.42], [-5.34, 5.84, 39.59], [-1.7, 5.84, 39.19], [-8.69, 5.84, 38.98], [-5.25, 4.28, 38.51], [-5.24, 1.52, 38.51], [-2.35, 4.9, 37.7], [-2.36, 0.91, 37.7], [-3.74, 3.84, 37.58], [-3.74, 1.97, 37.58], [-5.25, 1.53, 36.77], [-5.26, 4.29, 36.77], [-1.81, 5.84, 36.3], [-0.0, 5.84, 36.09], [-5.16, 5.84, 35.7], [-3.06, 5.84, 34.84], [-8.23, 5.84, 34.45], [-6.41, 5.84, 34.24], [-2.97, 4.28, 33.77], [-2.96, 1.52, 33.77], [-4.48, 1.97, 32.96], [-4.48, 3.84, 32.96], [-5.87, 0.91, 32.84], [-5.87, 4.91, 32.84], [-2.97, 1.53, 32.03], [-2.98, 4.29, 32.03], [-8.34, 5.84, 31.56], [-6.53, 5.84, 31.35], [-2.88, 5.84, 30.93], [-0.81, 5.84, 30.12], [-5.82, 5.84, 29.78], [-4.05, 5.84, 29.39], [-5.04, 1.37, 29.02], [-5.04, 4.44, 29.02], [-6.63, 4.93, 28.49], [-6.63, 0.89, 28.49], [-3.65, 0.95, 27.88], [-3.65, 4.87, 27.88], [-5.43, 4.4, 27.26], [-5.43, 1.42, 27.26], [-6.47, 5.84, 26.99], [-4.65, 5.84, 26.77], [-8.43, 5.84, 26.24]], "relaxed_positions_A": [[-5.88, 5.84, 6.7], [-4.41, 1.44, 6.69], [-5.88, 2.91, 6.71], [-4.41, 4.37, 6.69], [-4.41, 1.44, 8.8], [-5.88, 2.91, 8.82], [-4.41, 4.37, 8.8], [-5.87, 5.84, 8.82], [-5.87, 2.91, 10.9], [-4.41, 4.37, 10.92], [-5.87, 5.84, 10.9], [-4.41, 1.44, 10.92], [-4.4, 4.37, 13.01], [-5.87, 5.84, 13.01], [-4.4, 1.44, 13.01], [-5.87, 2.91, 13.01], [-5.87, 5.84, 15.09], [-4.4, 1.45, 15.09], [-5.87, 2.91, 15.09], [-4.4, 4.38, 15.09], [-4.4, 1.45, 17.16], [-5.87, 2.92, 17.16], [-4.4, 4.38, 17.16], [-5.87, 5.85, 17.16], [-5.87, 2.93, 19.25], [-4.4, 4.39, 19.24], [-5.87, 5.85, 19.25], [-4.4, 1.46, 19.24], [-4.4, 4.39, 21.33], [-5.87, 5.86, 21.32], [-4.4, 1.46, 21.32], [-5.86, 2.93, 21.35], [-5.84, 5.87, 23.42], [-4.41, 1.51, 23.33], [-5.88, 2.94, 23.44], [-4.41, 4.39, 23.34], [-2.94, 5.84, 6.7], [-1.47, 1.44, 6.69], [-2.94, 2.91, 6.71], [-1.47, 4.37, 6.69], [-1.47, 1.44, 8.8], [-2.94, 2.91, 8.82], [-1.47, 4.37, 8.8], [-2.94, 5.84, 8.82], [-2.94, 2.91, 10.9], [-1.47, 4.37, 10.92], [-2.94, 5.84, 10.9], [-1.47, 1.44, 10.92], [-1.47, 4.37, 13.01], [-2.94, 5.84, 13.01], [-1.47, 1.44, 13.01], [-2.94, 2.91, 13.01], [-2.94, 5.84, 15.09], [-1.47, 1.45, 15.09], [-2.94, 2.91, 15.09], [-1.47, 4.38, 15.09], [-1.47, 1.45, 17.16], [-2.94, 2.92, 17.16], [-1.47, 4.38, 17.16], [-2.94, 5.85, 17.16], [-2.93, 2.92, 19.24], [-1.47, 4.39, 19.25], [-2.94, 5.85, 19.25], [-1.47, 1.46, 19.24], [-1.48, 4.4, 21.35], [-2.93, 5.86, 21.34], [-1.47, 1.46, 21.34], [-2.93, 2.93, 21.32], [-2.99, 5.88, 23.47], [-1.5, 1.49, 23.38], [-2.93, 2.95, 23.38], [-1.5, 4.41, 23.37], [-0.0, 5.84, 6.7], [-7.34, 1.44, 6.69], [-0.0, 2.91, 6.71], [-7.34, 4.37, 6.69], [-7.34, 1.44, 8.8], [-0.0, 2.91, 8.82], [-7.34, 4.37, 8.8], [-0.0, 5.84, 8.82], [-0.0, 2.91, 10.9], [-7.34, 4.37, 10.92], [-0.0, 5.84, 10.9], [-7.34, 1.44, 10.92], [-7.34, 4.37, 13.01], [-8.81, 5.84, 13.01], [-7.34, 1.44, 13.01], [-8.81, 2.91, 13.01], [-8.81, 5.84, 15.09], [-7.34, 1.45, 15.09], [-8.81, 2.91, 15.09], [-7.34, 4.38, 15.09], [-7.34, 1.45, 17.16], [-8.81, 2.92, 17.16], [-7.34, 4.38, 17.16], [-8.81, 5.85, 17.16], [-0.0, 2.92, 19.25], [-7.34, 4.39, 19.24], [-8.81, 5.85, 19.25], [-7.34, 1.46, 19.25], [-7.34, 4.4, 21.32], [-0.01, 5.86, 21.34], [-7.34, 1.46, 21.32], [-0.01, 2.93, 21.33], [-8.81, 5.88, 23.45], [-7.3, 1.5, 23.31], [-8.82, 2.94, 23.4], [-7.32, 4.38, 23.32], [-3.17, 2.92, 43.8], [-8.39, 2.92, 42.96], [-6.75, 2.92, 42.93], [-7.57, 4.39, 42.56], [-7.57, 1.45, 42.57], [-0.29, 1.95, 41.7], [-0.29, 3.9, 41.7], [-6.07, 3.86, 41.63], [-6.07, 1.99, 41.63], [-7.58, 1.53, 40.79], [-7.58, 4.31, 40.79], [-8.52, 2.92, 40.33], [-6.73, 2.92, 40.15], [-3.07, 2.92, 39.71], [-0.97, 2.92, 38.88], [-6.14, 2.92, 38.48], [-4.32, 2.92, 38.27], [-0.88, 1.37, 37.8], [-0.87, 4.47, 37.8], [-6.79, 1.99, 36.99], [-6.8, 3.85, 36.99], [-8.18, 0.92, 36.87], [-8.18, 4.92, 36.87], [-0.88, 4.48, 36.06], [-0.89, 1.37, 36.06], [-6.25, 2.92, 35.59], [-4.44, 2.92, 35.38], [-0.8, 2.92, 34.99], [-7.5, 2.92, 34.13], [-3.86, 2.92, 33.74], [-2.04, 2.92, 33.53], [-7.41, 1.37, 33.06], [-7.4, 4.47, 33.06], [-0.11, 4.92, 32.25], [-0.11, 0.92, 32.25], [-1.5, 3.85, 32.13], [-1.5, 1.99, 32.13], [-7.41, 4.48, 31.32], [-7.42, 1.37, 31.32], [-3.97, 2.92, 30.85], [-2.16, 2.92, 30.63], [-7.33, 2.92, 30.28], [-5.19, 2.92, 29.38], [-1.62, 2.92, 28.93], [-8.68, 2.92, 28.93], [-0.74, 4.31, 28.31], [-0.74, 1.53, 28.31], [-2.14, 1.97, 27.22], [-2.14, 3.86, 27.22], [-7.95, 3.88, 27.7], [-7.95, 1.96, 27.7], [-0.4, 1.49, 26.55], [-0.39, 4.35, 26.55], [-1.16, 2.92, 26.03], [-8.16, 2.92, 26.24], [-6.16, 2.92, 25.6], [-7.57, 5.85, 43.8], [-3.99, 5.85, 42.96], [-2.34, 5.85, 42.93], [-3.16, 1.46, 42.56], [-3.16, 4.38, 42.57], [-4.69, 4.88, 41.7], [-4.69, 0.96, 41.7], [-1.66, 0.93, 41.63], [-1.66, 4.92, 41.63], [-3.18, 4.46, 40.79], [-3.18, 1.38, 40.79], [-4.12, 5.85, 40.33], [-2.32, 5.85, 40.15], [-7.47, 5.85, 39.71], [-5.37, 5.85, 38.88], [-1.73, 5.85, 38.48], [-8.73, 5.85, 38.27], [-5.28, 4.3, 37.8], [-5.27, 1.54, 37.8], [-2.39, 4.92, 36.99], [-2.39, 0.92, 36.99], [-3.78, 3.85, 36.87], [-3.78, 1.99, 36.87], [-5.29, 1.54, 36.06], [-5.3, 4.3, 36.06], [-1.85, 5.85, 35.59], [-0.04, 5.85, 35.38], [-5.2, 5.85, 34.99], [-3.09, 5.85, 34.13], [-8.26, 5.85, 33.74], [-6.45, 5.85, 33.53], [-3.01, 4.3, 33.06], [-2.99, 1.54, 33.06], [-4.51, 1.99, 32.25], [-4.52, 3.85, 32.25], [-5.9, 0.92, 32.13], [-5.9, 4.92, 32.13], [-3.01, 1.54, 31.32], [-3.02, 4.3, 31.32], [-8.38, 5.85, 30.85], [-6.57, 5.85, 30.63], [-2.9, 5.85, 30.21], [-0.84, 5.85, 29.4], [-5.85, 5.85, 29.07], [-4.07, 5.85, 28.66], [-5.06, 1.38, 28.29], [-5.06, 4.46, 28.3], [-6.64, 4.94, 27.75], [-6.63, 0.9, 27.75], [-3.68, 0.95, 27.15], [-3.68, 4.89, 27.15], [-5.42, 4.45, 26.55], [-5.42, 1.39, 26.54], [-6.46, 5.85, 26.26], [-4.61, 5.85, 25.86], [-8.46, 5.85, 25.6]], "largest_force_eV_per_A": 0.272}, "notes_on_the_results": {"warnings": ["Alone, the slab of B₆P has states deep in its gap, as a face that isn't fully reconstructed does. Its bare levels, the dipole and the work may therefore be far from a real surface's, and so may the line-up where the crystals hardly bond.", "Relaxation hadn't settled in the joined cell (0.27 eV/Å)."]}, "run_times": ["structure search with the learned potential PET-MAD and D3 (220 atoms): 479 s on 16 vCPUs (AMD EPYC).", "r²SCAN+rVV10 potentials and edges of a bulk crystal in our DFT code, 2 runs (4 to 14 atoms): 3 to 7 s each on 16 vCPUs (AMD EPYC).", "HSE06 band edges of a bulk crystal in our DFT code, 2 runs (4 to 14 atoms): 8 to 9 s each on 16 vCPUs (AMD EPYC).", "r²SCAN+rVV10 relaxation of a slab in our DFT code, 5 runs (108 to 220 atoms): 176 to 3,875 s each on 16 vCPUs (Intel Xeon).", "r²SCAN+rVV10 single point of a slab in our DFT code (220 atoms): 518 s on 60 vCPUs (Intel Xeon).", "r²SCAN+rVV10 single point of a slab in our DFT code, 2 runs (108 to 112 atoms): 51 to 202 s each on 16 vCPUs (Intel Xeon)."]}